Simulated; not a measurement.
{"series": "Adsorption of TiCl4 on GaN(0001), beyond DFT", "what_changes": "how the surface is ended", "about": "These values are gathered from the members' own records, and the series may have further members that aren't given here. A pair of members is compared in the methods that have both. The methods disagree on it if two put it in opposite orders, each by more than any stated margin, and it's otherwise too close to tell if one is within that margin. Signs are counted likewise. A percentage is null where the mean size is within the margin. Agreement between methods doesn't show that they're right.", "quantities": [{"quantity": "adsorption energy, in eV", "methods_and_checks": ["Plane-wave PAW DFT, with one adsorbate in a periodic slab's cell. A learned potential proposed the poses, r²SCAN+rVV10 relaxed the best, and the other functionals took its lowest structure, which they relaxed again on metals and left as it was elsewhere, so another form may be lower in them. Each value is for the lowest structure found in which the adsorbate stays whole, counted from the clean slab and the free adsorbate, and is negative for binding. A member that reacted in every start, or in effect in its lowest structure, is missing. Reactions weren't searched for and no barrier was calculated, so a member with no remark on a lower product may be only metastable too. Members can also differ in their cell, as each one's coverage shows, and unlike surfaces in their slab's thickness and in how fully they're ended. The methods beyond DFT are single points on r²SCAN+rVV10's structures. The RPA takes the whole slab and PBEsol's orbitals, and rSE adds renormalised single excitations. A CCSD(T)-corrected value is RPA+rSE's on the slab, or failing that r²SCAN+rVV10's, plus CCSD(T)'s difference from it on a capped cluster."], "members": [{"member": "GaN(0001), with NH₂ on three in four of the top Ga atoms and NH₃ on the rest", "note": "1.0 per nm²; Ti bonded to the surface's N at 2.21 Å, hydrogen-bonded; in r²SCAN+rVV10 its class is unchecked against measurements; in RPA+rSE its class is unchecked against measurements; a value beyond DFT has a doubt", "RPA+rSE": -0.85, "RPA": -0.4, "r²SCAN+rVV10": -0.63, "rev-vdW-DF2": -0.36, "RPBE-D3": -0.52, "HSE06-D3": -0.89, "ωB97M-V": -0.66}, {"member": "GaN(0001), with OH on three in four of the top Ga atoms and H₂O on the rest", "note": "1.0 per nm²; Ti bonded to the surface's O at 1.77 Å, hydrogen-bonded, with 1 Ti–Cl bond much stretched, with 1 Ga–O and 2 O–H bonds of the slab opened; counted from a metastable form of the clean slab; in r²SCAN+rVV10 its class is unchecked against measurements; its own record has a doubt; in RPA+rSE its class is unchecked against measurements", "RPA+rSE": -1.56, "RPA": -1.1, "r²SCAN+rVV10": -1.51, "rev-vdW-DF2": -1.0, "RPBE-D3": -0.84, "HSE06-D3": -1.6, "ωB97M-V": -1.51}], "agreement": {"margin": 0.05, "all methods": {"on_each_member's_sign": {"agree": 2, "disagree": 0}, "on_each_pair's_order": {"agree": 1, "disagree": 0}}, "RPA against RPA+rSE": {"on_each_member's_sign": {"agree": 2, "disagree": 0}, "on_each_pair's_order": {"agree": 1, "disagree": 0}, "mean_difference": 0.455, "mean_absolute_difference_as_percent_of_the_mean_size": 37.8, "mean_absolute_difference_in_changes_between_members_as_percent_of_their_mean_size": 1.4}, "r²SCAN+rVV10 against RPA+rSE": {"on_each_member's_sign": {"agree": 2, "disagree": 0}, "on_each_pair's_order": {"agree": 1, "disagree": 0}, "mean_difference": 0.135, "mean_absolute_difference_as_percent_of_the_mean_size": 11.2, "mean_absolute_difference_in_changes_between_members_as_percent_of_their_mean_size": 23.9}, "rev-vdW-DF2 against RPA+rSE": {"on_each_member's_sign": {"agree": 2, "disagree": 0}, "on_each_pair's_order": {"agree": 1, "disagree": 0}, "mean_difference": 0.525, "mean_absolute_difference_as_percent_of_the_mean_size": 43.6, "mean_absolute_difference_in_changes_between_members_as_percent_of_their_mean_size": 9.9}, "RPBE-D3 against RPA+rSE": {"on_each_member's_sign": {"agree": 2, "disagree": 0}, "on_each_pair's_order": {"agree": 1, "disagree": 0}, "mean_difference": 0.525, "mean_absolute_difference_as_percent_of_the_mean_size": 43.6, "mean_absolute_difference_in_changes_between_members_as_percent_of_their_mean_size": 54.9}, "HSE06-D3 against RPA+rSE": {"on_each_member's_sign": {"agree": 2, "disagree": 0}, "on_each_pair's_order": {"agree": 1, "disagree": 0}, "mean_difference": -0.04, "mean_absolute_difference_as_percent_of_the_mean_size": 3.3, "mean_absolute_difference_in_changes_between_members_as_percent_of_their_mean_size": 0.0}, "ωB97M-V against RPA+rSE": {"on_each_member's_sign": {"agree": 2, "disagree": 0}, "on_each_pair's_order": {"agree": 1, "disagree": 0}, "mean_difference": 0.12, "mean_absolute_difference_as_percent_of_the_mean_size": 10.0, "mean_absolute_difference_in_changes_between_members_as_percent_of_their_mean_size": 19.7}}}]}